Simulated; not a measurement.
{"step": "RhO(MeCp)* → Rh(MeCp)* + O*", "abbreviations": {"MeCp": "methylcyclopentadienyl, C6H7"}, "face": "Rh(100)", "method": "r²SCAN+rVV10 single points in two plane-wave PAW programs, our DFT code and VASP 6.6.1 (at 600 eV, mostly on its GW or hard potentials, with real-space projectors and from a rough start in RPBE), on a saddle and the minima on its two sides, as rev-vdW-DF2 made them from a learned potential's path. They share the slab of 80 atoms, the k-mesh and the smearing. Both values are without spin, so that they can be compared. rev-vdW-DF2 found no moment at the saddle, though r²SCAN may have a lower, magnetic state. The minima needn't be the lowest states of the reactants and products, and a star marks what is adsorbed. This tests the programs, and says nothing of the functional's own error.", "bonded": {"before": "Rh to 4 Rh; C to 1 Rh (×4); O to 2 Rh", "top": "Rh to 4 Rh; C to 1 Rh (×4); O to 2 Rh", "after": "Rh to 4 Rh; C to 1 Rh (×4); O to 2 Rh"}, "top_above_the_minimum_before_it_eV": {"our DFT code": 0.253, "VASP": 0.25, "difference": "0.003 eV, 1.2% of their mean size"}, "top_above_the_minimum_after_it_eV": {"our DFT code": 0.085, "VASP": 0.084, "difference": "0.001 eV, of values near zero"}, "run_times": ["r²SCAN+rVV10 single point on a slab in our DFT code, with a search for lower electronic states, 3 runs (95 atoms): 209 to 324 s each on 16 vCPUs (AMD EPYC, Intel Xeon)."]}